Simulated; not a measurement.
{"series": "Adsorption of aromatic rings on Si(111), with one H on each top Si atom", "what_changes": "the ring", "about": "These values are gathered from the members' own records, and the series may have further members that aren't given here. A pair of members is compared in the methods that have both. The methods disagree on it if two put it in opposite orders, each by more than any stated margin, and it's otherwise too close to tell if one is within that margin. Signs are counted likewise. A percentage is null where the mean size is within the margin. Agreement between methods doesn't show that they're right.", "quantities": [{"quantity": "adsorption energy, in eV", "methods_and_checks": ["Plane-wave PAW DFT, with one adsorbate in a periodic slab's cell. A learned potential proposed the poses, r²SCAN+rVV10 relaxed the best, and the other functionals took its lowest structure, which they relaxed again on metals and left as it was elsewhere, so another form may be lower in them. Each value is for the lowest structure found in which the adsorbate stays whole, counted from the clean slab and the free adsorbate, and is negative for binding. A member that reacted in every start, or in effect in its lowest structure, is missing. Reactions weren't searched for and no barrier was calculated, so a member with no remark on a lower product may be only metastable too. Members can also differ in their cell, as each one's coverage shows, and unlike surfaces in their slab's thickness and in how fully they're ended."], "members": [{"member": "C6H6", "note": "0.9 per nm²; no bond to the surface; its class is unchecked against measurements", "r²SCAN+rVV10": -0.31, "rev-vdW-DF2": -0.33, "RPBE-D3": -0.33, "HSE06-D3": -0.43, "ωB97M-V": -0.4}, {"member": "pyridine", "note": "0.9 per nm²; no bond to the surface; its class is unchecked against measurements", "r²SCAN+rVV10": -0.3, "rev-vdW-DF2": -0.31, "RPBE-D3": -0.31, "HSE06-D3": -0.4, "ωB97M-V": -0.39}, {"member": "pyrrole", "note": "0.9 per nm²; no bond to the surface; its class is unchecked against measurements", "r²SCAN+rVV10": -0.32, "rev-vdW-DF2": -0.32, "RPBE-D3": -0.32, "HSE06-D3": -0.4, "ωB97M-V": -0.39}, {"member": "thiophene", "note": "0.9 per nm²; no bond to the surface; its class is unchecked against measurements", "r²SCAN+rVV10": -0.3, "rev-vdW-DF2": -0.31, "RPBE-D3": -0.31, "HSE06-D3": -0.42, "ωB97M-V": -0.38}, {"member": "benzotriazole", "note": "0.9 per nm²; no bond to the surface; its class is unchecked against measurements", "r²SCAN+rVV10": -0.41, "rev-vdW-DF2": -0.43, "RPBE-D3": -0.42, "HSE06-D3": -0.54, "ωB97M-V": -0.51}], "agreement": {"margin": 0.05, "all methods": {"on_each_member's_sign": {"agree": 5, "disagree": 0}, "on_each_pair's_order": {"agree": 4, "disagree": 0, "too_close_to_tell": 6}}, "rev-vdW-DF2 against r²SCAN+rVV10": {"on_each_member's_sign": {"agree": 5, "disagree": 0}, "on_each_pair's_order": {"agree": 4, "disagree": 0, "too_close_to_tell": 6}, "mean_difference": -0.012, "mean_absolute_difference_as_percent_of_the_mean_size": 3.7, "mean_absolute_difference_in_changes_between_members_as_percent_of_their_mean_size": null}, "RPBE-D3 against r²SCAN+rVV10": {"on_each_member's_sign": {"agree": 5, "disagree": 0}, "on_each_pair's_order": {"agree": 4, "disagree": 0, "too_close_to_tell": 6}, "mean_difference": -0.01, "mean_absolute_difference_as_percent_of_the_mean_size": 3.0, "mean_absolute_difference_in_changes_between_members_as_percent_of_their_mean_size": null}, "HSE06-D3 against r²SCAN+rVV10": {"on_each_member's_sign": {"agree": 5, "disagree": 0}, "on_each_pair's_order": {"agree": 4, "disagree": 0, "too_close_to_tell": 6}, "mean_difference": -0.11, "mean_absolute_difference_as_percent_of_the_mean_size": 33.5, "mean_absolute_difference_in_changes_between_members_as_percent_of_their_mean_size": null}, "ωB97M-V against r²SCAN+rVV10": {"on_each_member's_sign": {"agree": 5, "disagree": 0}, "on_each_pair's_order": {"agree": 4, "disagree": 0, "too_close_to_tell": 6}, "mean_difference": -0.086, "mean_absolute_difference_as_percent_of_the_mean_size": 26.2, "mean_absolute_difference_in_changes_between_members_as_percent_of_their_mean_size": null}}}]}